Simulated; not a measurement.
{"formula": "Ca5Sn2N6", "space_group": "C2/m", "property": "elastic stiffness", "method": {"name": "r²SCAN, from the stresses under strains of about 1% with the atoms relaxed, at 0 K", "program": "dft", "known_error": "In our tests of r²SCAN on semiconductors and insulators without moments, the bulk modulus was typically 6% from the measured one (167 crystals), and the shear modulus 4%, mostly too high (57)."}, "notes": ["The constants are the independent ones, in Voigt's notation, with x along a and y in the plane of a and b.", "The first three moduli are a polycrystal's, as Hill's means of Reuss's and Voigt's bounds, and they give the sound speeds and the Debye temperature. The hydrostatic bulk modulus is a single crystal's, in the limit of zero pressure. The minimum conductivity is Cahill's estimate of what vibrations alone would carry in the same solid fully disordered, at high temperature, and isn't the crystal's.", "An elastically stable crystal can still have unstable vibrations.", "The values leave out spin–orbit coupling.", "The remaining notes are on the crystal's structure and ground state.", "The gap in r²SCAN is typically 20 to 30% too narrow, by our tests."], "caution": "The crystal's structure or ground state is in some doubt; see the notes after the results.", "values": {"bulk_modulus_GPa": 81.0, "shear_modulus_GPa": 40.3, "young_modulus_GPa": 104, "poisson_ratio": 0.29, "elastically_stable": true, "elastic_constants_GPa": {"C11": 140, "C12": 43.7, "C13": 47.7, "C22": 163, "C23": 37.7, "C33": 173, "C44": 28.0, "C55": 40.5, "C66": 30.3, "C15": 13.6, "C25": -8.4, "C35": 11.0, "C46": -4.0}, "density_g_per_cm3": 4.03, "hydrostatic_bulk_modulus_GPa": 80.4, "bulk_modulus_bounds_GPa": [80.4, 81.6], "shear_modulus_bounds_GPa": [37.6, 42.9], "universal_anisotropy_index": 0.72, "bulk_over_shear_modulus": 2.01, "young_moduli_along_x_y_z_GPa": [116, 141, 152], "linear_compressibilities_along_x_y_z_per_TPa": [4.83, 3.89, 3.71], "longitudinal_sound_speed_km_per_s": 5.78, "transverse_sound_speed_km_per_s": 3.16, "mean_sound_speed_km_per_s": 3.53, "debye_temperature_K": 412, "minimum_lattice_thermal_conductivity_W_per_m_K": 1.0}, "structure": {"cell": {"a": 6.545, "b": 10.809, "c": 12.191, "beta": 93.76}, "sites": [["Ca", "4g", 0, 0.2343, 0], ["Ca", "4h", 0, 0.2546, 0.5], ["Ca", "4i", 0.0747, 0, 0.7188], ["Ca", "8j", 0.0434, 0.3266, 0.7579], ["Sn", "4i", 0.2938, 0, 0.4392], ["Sn", "4i", 0.3056, 0, 0.9366], ["N", "4i", 0.3784, 0, 0.1056], ["N", "4i", 0.3921, 0, 0.6085], ["N", "8j", 0.1756, 0.1578, 0.3689], ["N", "8j", 0.2113, 0.1627, 0.8634]], "relaxed_in": "r²SCAN", "starting_structure": "a guess, made by putting other elements into another crystal's structure, and relaxing or resizing it with learned potentials"}, "ground_state": {"method": "r²SCAN", "program": "dft", "energy_above_hull_meV_per_atom": 98, "magnetic_order": "none"}, "notes_on_the_results": {"notes": ["The remaining notes are on the crystal's structure and ground state.", "Learned potentials relaxed some other structures of this formula and put them higher, and DFT didn't calculate them, so one may still be lower."]}, "run_times": {"this_property": ["r²SCAN relaxation in a fixed cell for the elastic constants, 9 runs (26 atoms, 42 k-points): from 17 s (3 steps) to 57 s (5 steps) on 16 vCPUs (Intel Xeon), summing to 5.0 min."]}}